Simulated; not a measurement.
{"material": "P3₂21 SiO₂(01-11) on P3₁21 AlAsO₄(01-12)", "family": "junctions of semiconductors and insulators", "design": {"substrate": "AlAsO4", "film": "SiO2", "fit": 1}, "method": "One abrupt interface between two stoichiometric slabs in vacuum, at 0 K, with the film strained to the substrate. Indices are on the axes of each space group's standard setting. Each crystal was relaxed beforehand in r²SCAN+rVV10 in VASP. The learned potential PET-MAD ranked its faces and endings, and with D3 chose the arrangement, and but for magnetic metals and some other magnets set the film's thinning and inner displacements and each slab's far face, which DFT holds as they are. r²SCAN+rVV10 in our DFT code (PAW, 480 eV, dipole correction) relaxed up to 6 Å on each side of the interface, and the same atoms of each slab alone, for up to three pairs of endings. The values are those of the pair with the highest work of separation less the cost of its two cuts, which is the potential's less what the bare slabs gain in DFT. That pair's bare substrate is then looked up in a table, made once beforehand, of the slabs that this library's calculations relaxed for the same cut of that face. The lowest in the same cell and on the same k-mesh is taken, unless one on another mesh, or in a smaller cell that tiles this one, is clearly lower. Any with more paired anions is passed over. The table's slab is run as it stands, in this cell and on this k-mesh, and here it's 0.44 J/m² lower than the search's own. So the work of separation, the substrate's bare levels and the dipole are that slab's. The bare film is the search's own, and may not be its lowest. The field that carries the joined cell's band edges to the interface is still fitted with the search's own slab. Band edges are those of the unstrained bulk crystals in HSE06, plus any spin–orbit shift, lined up by the atoms' potentials in each slab's middle, and followed to the interface along any field there. The spin–orbit shifts of AlAsO₄ are from r²SCAN in VASP.", "check_against_measurements": {"summary": "The valence offsets were compared with published measurements on 103 pairs, whatever face was measured, and the conduction offsets on 40, many of them derived from measured gaps. They were 0.91 and 0.93 eV off (root mean square). Half of the valence offsets were within 0.38 eV, but 19 missed by over 1 eV, and the worst by 3.9 eV. Sorted afterwards, those with a face that is said to be made neutral by a partly filled plane, or with a warning of a field, did no better than predicting no change, and those with a gap of over 6 eV were about 1.2 eV off. The work and the dipole are unchecked. About a fifth of the library was added after this comparison: most of its magnets, ordered alloys and semimetals, every crystal of over 24 atoms, and those with Pr, Nd or a noble gas.", "properties": {"valence offset": {"bar": "missed, with a mean error in a change of 0.92 eV, against a bar of 0.35 and 1.76 for predicting no change", "least_change_taken_as_resolved": "0.95 eV"}, "conduction offset": {"bar": "missed, with a mean error in a change of 0.70 eV, against a bar of 0.35 and 1.42 for predicting no change", "least_change_taken_as_resolved": "0.95 eV"}}}, "warnings": ["Nothing tests how far the two crystals would react in time, or whether this interface could be grown. Other faces, endings or oxygen contents can give very different values."], "caution": "Some of these results are doubtful; see the notes after them.", "substrate": {"formula": "AlAsO4", "space_group": "P3_121", "lattice_lengths_A": [4.959, 4.959, 11.207], "face": "(01-12)", "cells_in_the_ending": 1, "outer_planes_before_relaxing": "O₂, AlAsO₂ at 0.9 Å, AlAsO₄ at 1.4 Å, AlAsO₂ at 1.8 Å", "on_the_relaxed_bare_face": "each element's outermost atom lies at a depth of 0.0 Å for O, 1.1 Å for As and 1.1 Å for Al", "hse06_gap_eV": 6.23, "r2scan_rvv10_gap_without_spin_orbit_coupling_eV": 4.91, "spin_orbit_coupling_included": true, "bare_ionisation_energy_eV": 9.4, "bare_electron_affinity_eV": 3.17}, "film": {"formula": "SiO2", "space_group": "P3_221", "lattice_lengths_A": [4.874, 4.874, 5.383], "face": "(01-11)", "cells_in_the_ending": 1, "outer_planes_before_relaxing": "O, SiO at 0.9 Å, SiO₂ at 1.3 Å, SiO at 1.7 Å", "on_the_relaxed_bare_face": "each element's outermost atom lies at a depth of 0.0 Å for O and 1.0 Å for Si", "note": "The lattice lengths are the unstrained crystal's, and the bare levels the strained film's.", "hse06_gap_eV": 7.86, "r2scan_rvv10_gap_without_spin_orbit_coupling_eV": 6.59, "spin_orbit_coupling_included": false, "bare_ionisation_energy_eV": 9.16, "bare_electron_affinity_eV": 1.3}, "fit": "2 cells of SiO₂(01-11) on 1 of AlAsO₄(01-12), with [2-1-10] along [2-1-10], in 70.0 Å² and 216 atoms; the film is strained by +3.2% and +1.7% in the plane and −0.6% along its normal", "values": {"valence_offset_eV": 0.33, "conduction_offset_eV": 1.96, "work_of_separation_J_per_m2": 2.04, "shortest_distance_across_A": 1.59, "interface_dipole_eV": 0.09, "alignment": "staggered (type II), with the lower conduction edge in AlAsO₄ and the higher valence edge in SiO₂"}, "standard_errors": {"valence_offset_eV": 0.07, "conduction_offset_eV": 0.07, "interface_dipole_eV": 0.07}, "definitions": {"valence_offset_eV": "The film's valence edge less the substrate's.", "conduction_offset_eV": "The film's conduction edge less the substrate's.", "work_of_separation_J_per_m2": "The energy to part the interface into two relaxed slabs, with the film still strained.", "shortest_distance_across_A": "The shortest distance between an atom of the substrate and one of the film.", "interface_dipole_eV": "How far joining raises the film's levels against the substrate's, from where a common vacuum level puts them.", "standard_errors": "Rough allowances for tied endings, a field in a slab, charge in r²SCAN's bands or a semimetal's gap on the k-mesh. They aren't statistical, and leave out the method's own error."}, "search": ["the learned potential PET-MAD, with D3's dispersion, relaxed 32 placings, and has a work of separation of 3.34 J/m² for this one, against its own bare slabs", "AlAsO₄ ends, before relaxing and in one cell of its face, in O₂, AlAsO₂ at 0.9 Å, AlAsO₄ at 1.4 Å, AlAsO₂ at 1.8 Å", "SiO₂ ends, before relaxing and in one cell of its face, in O, SiO at 0.9 Å, SiO₂ at 1.3 Å, SiO at 1.7 Å", "SiO₂ is chiral, and the search may have laid it in either hand"], "other_endings": [], "bonding": "shortest distance across 1.59 Å (Si–O, the film's atom first); contacts within 1.17 times their covalent radii and 0.7 Å of both atoms' shortest: Si–O 2.9 per nm² at 1.59–1.66 Å, O–As 1.4 per nm² at 1.71 Å, O–Al 1.4 per nm² at 1.71 Å", "structure": {"cell_A": [[4.959, 0.0, 0.0], [0.0, 14.119, 0.0], [0.0, 0.0, 53.76]], "symbols": "O O O O Al As O O Al As O O As Al O O O O O O O O Al As O O Al As O O As Al O O O O O O O O Al As O O Al As O O As Al O O O O O O O O Al As O O Al As O O As Al O O O O O O O O Al As O O Al As O O As Al O O O O O O O O Al As O O Al As O O As Al O O O O O Si O O Si O O Si O O Si O O Si O O Si O O Si O O Si O O Si O O Si O O Si O O Si O O Si O O Si O O Si O O Si O O Si O O Si O O Si O O Si O O Si O O Si O O Si O O Si O O Si O O Si O O Si O O Si O O Si O O Si O O Si O O Si O O Si O O Si O O Si O O Si O", "substrate_atoms": 108, "positions_from_the_learned_potential_A": [[2.09, 3.02, 7.61], [3.46, 9.32, 7.15], [4.76, 0.7, 8.05], [1.51, 7.55, 8.06], [1.63, 11.78, 9.33], [3.17, 4.16, 8.45], [4.28, 5.43, 8.04], [2.53, 13.11, 8.6], [0.73, 2.21, 8.53], [2.61, 8.8, 8.42], [1.95, 4.91, 9.31], [0.01, 12.18, 8.91], [4.09, 13.6, 9.0], [0.78, 6.21, 8.9], [1.78, 10.09, 9.24], [4.28, 3.1, 9.15], [3.57, 8.3, 9.77], [1.46, 1.61, 10.0], [3.97, 13.97, 10.66], [0.97, 6.86, 10.55], [1.8, 12.07, 11.3], [4.24, 5.04, 11.47], [3.61, 8.93, 11.38], [1.12, 1.99, 11.6], [1.93, 3.4, 11.97], [4.55, 10.47, 11.71], [2.82, 13.52, 11.89], [0.22, 6.35, 11.94], [4.49, 2.2, 12.04], [2.07, 9.42, 12.1], [1.11, 10.76, 12.32], [3.6, 3.69, 12.33], [4.24, 7.65, 12.4], [1.72, 0.65, 12.41], [1.24, 5.97, 13.24], [3.72, 13.05, 13.31], [1.24, 11.16, 13.96], [3.72, 4.12, 14.03], [4.2, 9.44, 14.85], [1.76, 2.45, 14.87], [1.12, 6.4, 14.93], [3.59, 13.46, 14.94], [4.44, 0.77, 15.24], [2.0, 7.89, 15.26], [0.24, 10.8, 15.34], [2.73, 3.74, 15.34], [2.0, 13.72, 15.41], [4.44, 6.72, 15.44], [3.59, 8.15, 15.73], [1.12, 1.08, 15.74], [1.76, 5.04, 15.81], [4.2, 12.16, 15.82], [3.72, 3.36, 16.64], [1.24, 10.44, 16.72], [3.72, 8.55, 17.36], [1.24, 1.51, 17.44], [1.72, 6.83, 18.26], [4.24, 13.95, 18.27], [3.6, 3.79, 18.34], [1.11, 10.84, 18.35], [1.96, 12.27, 18.65], [4.48, 5.27, 18.67], [2.72, 8.19, 18.75], [0.25, 1.13, 18.75], [4.48, 11.1, 18.82], [1.96, 4.1, 18.84], [1.11, 5.53, 19.14], [3.6, 12.59, 19.15], [4.24, 2.42, 19.22], [1.72, 9.55, 19.23], [1.24, 0.75, 20.05], [3.72, 7.83, 20.13], [1.24, 5.94, 20.77], [3.72, 13.02, 20.85], [4.2, 4.21, 21.7], [1.77, 11.35, 21.73], [1.13, 1.19, 21.74], [3.63, 8.23, 21.76], [4.48, 9.65, 22.08], [2.01, 2.66, 22.1], [0.26, 5.56, 22.16], [2.74, 12.66, 22.16], [2.05, 8.5, 22.25], [4.44, 1.49, 22.25], [3.6, 2.91, 22.57], [1.16, 9.96, 22.59], [1.77, 13.94, 22.63], [4.23, 6.94, 22.64], [3.72, 12.3, 23.47], [1.29, 5.22, 23.52], [3.74, 3.27, 24.2], [1.26, 10.4, 24.3], [1.72, 1.63, 25.24], [4.27, 8.74, 25.18], [3.61, 12.7, 25.17], [1.17, 5.63, 25.14], [2.0, 7.06, 25.43], [4.49, 0.05, 25.56], [2.8, 2.99, 25.64], [0.26, 10.04, 25.59], [4.53, 5.88, 25.59], [1.98, 13.02, 25.73], [1.11, 0.3, 26.03], [3.64, 7.32, 26.02], [4.27, 11.35, 26.06], [1.79, 4.37, 26.05], [1.29, 9.72, 26.91], [3.79, 2.66, 26.99], [1.14, 7.35, 46.61], [1.6, 12.35, 44.6], [4.39, 9.33, 45.71], [2.62, 11.36, 45.3], [0.36, 7.97, 45.45], [0.13, 11.82, 44.77], [4.28, 6.85, 44.67], [4.0, 10.61, 44.88], [1.25, 8.46, 44.12], [3.73, 10.19, 43.32], [1.39, 8.1, 42.59], [1.9, 12.09, 42.66], [2.49, 6.92, 42.35], [2.77, 10.65, 42.15], [0.05, 7.54, 41.88], [1.74, 9.48, 41.77], [3.88, 6.44, 41.73], [3.71, 10.97, 40.9], [3.71, 6.14, 40.16], [3.82, 10.72, 39.31], [1.84, 7.69, 39.13], [4.86, 9.51, 39.04], [2.76, 6.37, 38.88], [2.38, 10.29, 38.72], [4.32, 12.11, 38.63], [1.35, 9.07, 38.45], [3.71, 6.59, 37.6], [1.23, 8.82, 36.86], [3.82, 6.35, 36.01], [4.32, 10.38, 35.83], [2.38, 12.19, 35.74], [0.28, 9.05, 35.58], [2.38, 5.92, 35.42], [4.32, 7.74, 35.33], [3.83, 11.76, 35.15], [1.23, 9.28, 34.3], [3.71, 11.51, 33.56], [1.37, 9.02, 32.71], [4.33, 6.0, 32.54], [2.43, 7.84, 32.48], [2.76, 11.73, 32.27], [4.9, 8.58, 32.1], [1.84, 10.42, 32.03], [3.84, 7.38, 31.84], [3.7, 11.93, 30.97], [3.69, 7.15, 30.26], [3.82, 11.72, 29.37], [1.82, 8.7, 29.26], [4.89, 10.55, 29.07], [2.76, 7.38, 28.96], [2.4, 11.27, 28.74], [1.83, 6.08, 28.74], [1.36, 10.05, 28.53], [3.67, 7.66, 27.69], [3.62, 0.29, 46.61], [4.08, 5.29, 44.6], [1.92, 2.27, 45.71], [0.14, 4.3, 45.3], [2.83, 0.91, 45.45], [2.61, 4.76, 44.77], [1.8, 13.91, 44.67], [1.52, 3.55, 44.88], [3.73, 1.4, 44.12], [1.25, 3.13, 43.32], [3.87, 1.04, 42.59], [4.38, 5.03, 42.66], [0.01, 13.98, 42.35], [0.29, 3.59, 42.15], [2.53, 0.48, 41.88], [4.22, 2.42, 41.77], [1.4, 13.5, 41.73], [1.23, 3.91, 40.9], [1.23, 13.2, 40.16], [1.34, 3.66, 39.31], [4.32, 0.63, 39.13], [2.38, 2.45, 39.04], [0.28, 13.43, 38.88], [4.86, 3.23, 38.72], [1.84, 5.05, 38.63], [3.83, 2.01, 38.45], [1.23, 13.65, 37.6], [3.71, 1.77, 36.86], [1.34, 13.41, 36.01], [1.84, 3.32, 35.83], [4.86, 5.13, 35.74], [2.76, 2.0, 35.58], [4.86, 12.98, 35.42], [1.84, 0.68, 35.33], [1.35, 4.7, 35.15], [3.71, 2.22, 34.3], [1.23, 4.45, 33.56], [3.86, 1.98, 32.7], [1.86, 13.05, 32.52], [4.93, 0.78, 32.47], [0.29, 4.69, 32.27], [2.45, 1.51, 32.08], [4.33, 3.37, 32.04], [1.38, 0.32, 31.84], [1.25, 4.92, 31.0], [1.22, 0.05, 30.25], [1.38, 4.67, 29.41], [4.32, 1.64, 29.33], [2.44, 3.48, 29.15], [0.22, 0.33, 29.02], [4.91, 4.21, 28.83], [4.27, 13.14, 28.72], [3.86, 3.02, 28.54], [1.19, 0.59, 27.71]], "relaxed_positions_A": [[2.09, 3.02, 7.61], [3.46, 9.32, 7.15], [4.76, 0.7, 8.05], [1.51, 7.55, 8.06], [1.63, 11.78, 9.33], [3.17, 4.16, 8.45], [4.28, 5.43, 8.04], [2.53, 13.11, 8.6], [0.73, 2.21, 8.53], [2.61, 8.8, 8.42], [1.95, 4.91, 9.31], [0.01, 12.18, 8.91], [4.09, 13.6, 9.0], [0.78, 6.21, 8.9], [1.78, 10.09, 9.24], [4.28, 3.1, 9.15], [3.57, 8.3, 9.77], [1.46, 1.61, 10.0], [3.97, 13.97, 10.66], [0.97, 6.86, 10.55], [1.8, 12.07, 11.3], [4.24, 5.04, 11.47], [3.61, 8.93, 11.38], [1.12, 1.99, 11.6], [1.93, 3.4, 11.97], [4.55, 10.47, 11.71], [2.82, 13.52, 11.89], [0.22, 6.35, 11.94], [4.49, 2.2, 12.04], [2.07, 9.42, 12.1], [1.11, 10.76, 12.32], [3.6, 3.69, 12.33], [4.24, 7.65, 12.4], [1.72, 0.65, 12.41], [1.24, 5.97, 13.24], [3.72, 13.05, 13.31], [1.24, 11.16, 13.96], [3.72, 4.12, 14.03], [4.2, 9.44, 14.85], [1.76, 2.45, 14.87], [1.12, 6.4, 14.93], [3.59, 13.46, 14.94], [4.44, 0.77, 15.24], [2.0, 7.89, 15.26], [0.24, 10.8, 15.34], [2.73, 3.74, 15.34], [2.0, 13.72, 15.41], [4.44, 6.72, 15.44], [3.59, 8.15, 15.73], [1.12, 1.08, 15.74], [1.76, 5.04, 15.81], [4.2, 12.16, 15.82], [3.72, 3.36, 16.64], [1.24, 10.44, 16.72], [3.72, 8.55, 17.36], [1.24, 1.51, 17.44], [1.72, 6.83, 18.26], [4.24, 13.95, 18.27], [3.6, 3.79, 18.34], [1.11, 10.84, 18.35], [1.96, 12.27, 18.65], [4.48, 5.27, 18.67], [2.72, 8.19, 18.75], [0.25, 1.13, 18.75], [4.48, 11.1, 18.82], [1.96, 4.1, 18.84], [1.11, 5.53, 19.14], [3.6, 12.59, 19.15], [4.24, 2.42, 19.22], [1.72, 9.55, 19.23], [1.24, 0.75, 20.05], [3.72, 7.83, 20.13], [1.24, 5.94, 20.77], [3.72, 13.02, 20.85], [4.2, 4.21, 21.7], [1.78, 11.35, 21.73], [1.12, 1.19, 21.74], [3.62, 8.23, 21.76], [4.48, 9.65, 22.07], [2.01, 2.66, 22.09], [0.25, 5.57, 22.16], [2.74, 12.65, 22.16], [2.05, 8.5, 22.25], [4.44, 1.49, 22.25], [3.6, 2.91, 22.57], [1.15, 9.96, 22.59], [1.77, 13.94, 22.63], [4.23, 6.94, 22.63], [3.72, 12.29, 23.48], [1.29, 5.22, 23.52], [3.73, 3.27, 24.19], [1.26, 10.4, 24.3], [1.73, 1.62, 25.23], [4.28, 8.74, 25.17], [3.6, 12.7, 25.17], [1.17, 5.63, 25.14], [2.0, 7.06, 25.43], [4.49, 0.04, 25.55], [2.79, 2.99, 25.64], [0.26, 10.04, 25.59], [4.53, 5.88, 25.58], [1.97, 13.02, 25.73], [1.11, 0.3, 26.02], [3.64, 7.32, 26.01], [4.27, 11.34, 26.06], [1.78, 4.37, 26.04], [1.29, 9.71, 26.91], [3.78, 2.65, 26.99], [1.14, 7.35, 46.6], [1.6, 12.35, 44.58], [4.4, 9.33, 45.7], [2.63, 11.36, 45.28], [0.36, 7.97, 45.44], [0.13, 11.81, 44.76], [4.28, 6.85, 44.66], [4.0, 10.61, 44.86], [1.25, 8.46, 44.1], [3.73, 10.19, 43.31], [1.4, 8.1, 42.57], [1.91, 12.09, 42.64], [2.5, 6.92, 42.34], [2.77, 10.65, 42.13], [0.06, 7.54, 41.87], [1.74, 9.48, 41.76], [3.89, 6.44, 41.72], [3.71, 10.96, 40.89], [3.71, 6.14, 40.14], [3.83, 10.72, 39.29], [1.84, 7.69, 39.12], [4.87, 9.51, 39.02], [2.76, 6.37, 38.86], [2.39, 10.29, 38.71], [4.32, 12.11, 38.62], [1.35, 9.07, 38.44], [3.71, 6.59, 37.59], [1.23, 8.82, 36.84], [3.83, 6.35, 35.99], [4.32, 10.37, 35.82], [2.39, 12.19, 35.72], [0.28, 9.05, 35.56], [2.39, 5.92, 35.41], [4.32, 7.74, 35.31], [3.83, 11.76, 35.14], [1.23, 9.28, 34.28], [3.71, 11.51, 33.54], [1.37, 9.02, 32.7], [4.32, 6.0, 32.53], [2.44, 7.84, 32.47], [2.76, 11.73, 32.26], [4.91, 8.58, 32.08], [1.84, 10.42, 32.01], [3.85, 7.38, 31.83], [3.69, 11.94, 30.95], [3.69, 7.14, 30.25], [3.82, 11.72, 29.36], [1.81, 8.69, 29.26], [4.89, 10.55, 29.06], [2.76, 7.38, 28.96], [2.41, 11.27, 28.72], [1.83, 6.07, 28.72], [1.36, 10.05, 28.53], [3.67, 7.67, 27.68], [3.62, 0.29, 46.6], [4.08, 5.29, 44.58], [1.92, 2.27, 45.7], [0.15, 4.3, 45.28], [2.84, 0.91, 45.44], [2.61, 4.76, 44.76], [1.8, 13.91, 44.66], [1.52, 3.55, 44.86], [3.73, 1.4, 44.1], [1.25, 3.13, 43.31], [3.88, 1.04, 42.57], [4.39, 5.03, 42.64], [0.02, 13.97, 42.34], [0.29, 3.59, 42.13], [2.54, 0.48, 41.87], [4.22, 2.42, 41.76], [1.41, 13.5, 41.72], [1.23, 3.91, 40.89], [1.23, 13.2, 40.14], [1.35, 3.66, 39.29], [4.32, 0.63, 39.12], [2.39, 2.45, 39.02], [0.28, 13.43, 38.86], [4.86, 3.23, 38.71], [1.84, 5.05, 38.62], [3.83, 2.01, 38.44], [1.23, 13.65, 37.59], [3.71, 1.76, 36.84], [1.35, 13.41, 35.99], [1.84, 3.32, 35.82], [4.87, 5.13, 35.72], [2.76, 1.99, 35.56], [4.86, 12.98, 35.41], [1.84, 0.68, 35.31], [1.35, 4.7, 35.14], [3.71, 2.22, 34.28], [1.23, 4.45, 33.54], [3.87, 1.98, 32.69], [1.85, 13.05, 32.51], [4.94, 0.79, 32.45], [0.29, 4.69, 32.26], [2.46, 1.5, 32.06], [4.33, 3.37, 32.02], [1.39, 0.32, 31.83], [1.24, 4.93, 30.99], [1.23, 0.04, 30.24], [1.38, 4.67, 29.39], [4.32, 1.64, 29.32], [2.44, 3.48, 29.15], [0.23, 0.33, 29.01], [4.91, 4.21, 28.81], [4.28, 13.13, 28.7], [3.86, 3.01, 28.54], [1.19, 0.6, 27.7]], "largest_force_eV_per_A": 0.044}, "notes_on_the_results": {"warnings": ["The slab of AlAsO₄ carries a field, by which its levels are put 0.27 eV lower at the interface than in its middle. The values are less sure for that.", "Alone, the slab of AlAsO₄ has states deep in its gap, as a face that isn't fully reconstructed does. Its bare levels, the dipole and the work may therefore be far from a real surface's, and so may the line-up where the crystals hardly bond.", "The slab of SiO₂ carries a field, by which its levels are put 0.37 eV higher at the interface than in its middle. The values are less sure for that.", "Alone, the slab of SiO₂ has states deep in its gap, as a face that isn't fully reconstructed does. Its bare levels, the dipole and the work may therefore be far from a real surface's, and so may the line-up where the crystals hardly bond.", "Alone, the slab of AlAsO₄ has rearranged, moving an atom of O by 2.1 Å. Its bare levels are that slab's, and the work is measured against it.", "Alone, the slab of SiO₂ has rearranged, moving an atom of O by 1.9 Å. Its bare levels are that slab's, and the work is measured against it.", "The method joins the film to the table's slab again only where under 0.5 J/m² of work is left, so this joined cell is the search's own, and may not be the lowest. A lower one would have a higher work, and could have another line-up and dipole.", "The comparison with measurements had each search's own bare slabs and joined cell, so it doesn't test a work that is found this way."]}, "run_times": ["structure search with the learned potential PET-MAD and D3 (216 atoms): 615 s on 16 vCPUs (Intel Xeon).", "r²SCAN+rVV10 potentials and edges of a bulk crystal in our DFT code, 2 runs (9 to 18 atoms): 8 to 13 s each on 16 vCPUs (AMD EPYC, Intel Xeon).", "HSE06 band edges of a bulk crystal in our DFT code, 2 runs (9 to 18 atoms): 14 to 16 s each on 16 vCPUs (AMD EPYC).", "r²SCAN+rVV10 relaxation of a slab in our DFT code, 3 runs (108 to 216 atoms): 247 to 419 s each on 16 vCPUs (AMD EPYC, Intel Xeon).", "r²SCAN+rVV10 single point of a slab in our DFT code, 3 runs (108 to 216 atoms): 29 to 148 s each on 16 vCPUs (AMD EPYC, Intel Xeon).", "r²SCAN+rVV10 single point of the table's slab in our DFT code (108 atoms): 203 s on 16 vCPUs (Intel Xeon).", "HSE06 band edges of AlAsO₄, at listed points and over the zone, in our DFT code (18 atoms): 19 s on 16 vCPUs (AMD EPYC).", "HSE06 band edges of SiO₂, at listed points and over the zone, in our DFT code (9 atoms): 8 s on 16 vCPUs (AMD EPYC)."]}